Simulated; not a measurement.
{"formula": "YAg2Ga", "space_group": "P6_3/mmc", "property": "Bader charges", "method": {"name": "r²SCAN, with Bader's analysis of the density", "program": "our DFT code", "known_error": "In our tests on over 100 crystals, our DFT code's and VASP's mean charges of an element differed by 0.01 e in the median, and by about 0.3 e at most, in perchlorates, where our DFT code's match a calculation with all the electrons."}, "notes": ["A Bader charge is not an oxidation state: in a salt it's usually smaller, and in an alloy it also counts how the atoms share the space.", "Our own script averages the atoms' charges, and gives any maximum of the density on a bond between two like atoms of a non-metal or metalloid to those atoms.", "Electrons between the atoms, as in an electride, count as an atom's unless the density has a maximum there."], "structure": {"cell": {"a": 4.558, "c": 9.038}, "sites": [["Y", "2c", "1/3", "2/3", 0.25], ["Ag", "4f", "1/3", "2/3", 0.586], ["Ga", "2a", 0, 0, 0]], "relaxed_in": "r²SCAN", "starting_structure": "a guess, made by putting other elements into a known structure and scaling its cell"}, "values": {"mean_charges_e": {"Y": 1.74, "Ag": -0.8, "Ga": -0.14}, "mean_basin_volumes_Å3": {"Y": 16.0, "Ag": 22.5, "Ga": 20.3}}, "ground_state": {"method": "r²SCAN", "program": "our DFT code", "energy_above_hull_meV_per_atom": 103, "magnetic_order": "none"}, "run_times": {"this_property": ["Our DFT code, r²SCAN single point with Bader charges (8 atoms, 726 k-points): 17 s on 4 vCPUs (AMD EPYC)."]}}